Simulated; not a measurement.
{"series": "Thermal ALD from MoCl4 and H2", "what_changes": "the film or its face", "about": "These values are gathered from the members' own records, and the series may have further members that aren't given here. A pair of members is compared in the methods that have both. The methods disagree on it if two put it in opposite orders, each by more than any stated margin, and it's otherwise too close to tell if one is within that margin. Signs are counted likewise. A percentage is null where the mean size is within the margin. Agreement between methods doesn't show that they're right.", "quantities": [{"quantity": "the lowest temperature at which the film grows, limited or not, in K", "methods_and_checks": ["Our own mean-field simulations of thermal ALD on one face of the film, every 25 °C from 50 to 650 °C, with rate constants from plane-wave DFT: rev-vdW-DF2's structures and vibrations, and each functional's single points. Doses are 10 Pa of the precursor for 2 s and 100 Pa of each co-reactant for 10 s. optB88-vdW is close kin to rev-vdW-DF2, and RPBE has no dispersion, which can give a molecule a false barrier to landing. The model has only the film's own surface and buries free carbon only where a quantity says so, so it can miss the decomposition that ends a real window. It assumes that by-products never return, so that an uphill cycle can run, that a dose of Si or B limits itself, and that just one layer of a compound film can react in a cycle, and mixes freely. It also assumes that H and a co-reactant's own species don't crowd the precursor's, though in DFT's layers they do. Many windows rest on that, so a note gives rev-vdW-DF2's value with shared crowding where it differs. Each cycle has its own list of steps, whose choice can change a carbon-bearing precursor's growth hundreds of times, and decide whether there is any. A full layer can jam, since a step's products need their whole size in it, which can give a false lack of growth. Growth can be very sensitive to those sizes: making one residue 7% smaller cut one cycle's a hundredfold, and giving fragments that differ only in H their own sizes, in place of one, moved some onsets by over 200 K, in several functionals alike. Growth counts as the film's where it's near its composition, the precursor doesn't go on depositing with its residues, and no one foreign solid stays favoured, with over one atom a nm² of its foreign elements on the face, through all the doses (in unlimited growth, the precursor's) of the last cycle, or of most of the last ones where they swing. One usually is after some dose, so a real film may be impure. Growth doesn't count as self-limited where a longer dose of the precursor, or of a co-reactant with Al or Zn, was found to raise the deposit steeply, to several layers. All four functionals put every checked deposition from a halide, a carbonyl or RuO4 too far uphill, by about half of its enthalpy's mean size, so a lack of growth, or etching, may be false even where they agree. This model missed our pass mark against published processes (70% of each outcome right, and temperatures within 50 K, better than guessing their median and 75% in order). So did an earlier version, whose cases guided its changes. It ran at its own doses, on flat faces, and is fitted to no case, but wasn't built blind to any. Growth counted, self-limited or not, at any temperature that the paper tried, unless one foreign solid stayed favoured. The figures are rev-vdW-DF2's. Its new cases are too few for a pass. Of 6 processes that grew the metal, it grew it in 3, but all of those are just old cases with one more dose. In 6 that grew an oxide or a nitride, it grew no metal, but nothing else either. For 7 precursors, its temperatures of decomposition were a mean 219 K from the published ones (42% of the absolute temperature; +162 K with its sign), or 120 K (23%; +40 K) if their carbon can become graphite, against 85 K for guessing their median. Many of the published ones are only upper bounds, and one is disputed. On the old cases, which are no test of the changes, it grew the metal in 19 of the 24 that did (RPBE in 4, and rev-vdW-DF2 in 2 if every adsorbate crowds every other), and wrongly in 3 of the 11 that didn't. It was off by 78 K (16%; +58 K) in 18 lowest reported temperatures of growth, against 47 K for guessing, and by 267 K (50%; +255 K) in 8 of decomposition, or 126 K (24%; +37 K) with graphite, against 86 K. Temperatures outside 50 to 650 °C count as those ends, and without graphite 9 of the 15 precursors didn't decompose below 650 °C. Most of the processes that grew the metal burn the ligands of Ru, Rh or Ir, and none confirms the model's growth from a chloride, or of a silicide or an aluminide. The model also missed our pass mark on published processes for Co, Cu, Ni, Pt, W and four nitrides, with no silicide or aluminide among them. They were listed beforehand, but the model was then changed after runs on closely related cycles, and a few weren't calculated. In rev-vdW-DF2 it grew the metal in 13 of 15 that did (7 if every adsorbate crowds every other, and 4 in RPBE), though two of those were only a Cu precursor's own decomposition. The count stayed at 13 until more of nitrogen's steps were added, which made it 14, but that came after these results had been seen, so the gain is no test. It grew the metal in just 2 of 12 more that had been set aside as poorer tests. It grew a conducting nitride in 2 of 10 that did, and only from 450 °C. Of 28 that gave an oxide, another nitride or nothing, it wrongly grew the conductor in 11 (4 with that crowding), and nothing in 14. With O₂ or O₃ as the only co-reactant, all 12 processes of Co, Cu, Ni and W really gave oxides, but it gave the metal in 7. It was off by a mean 122 K (23% of the absolute temperature; +89 K with its sign) in 11 lowest reported temperatures of growth, most of all on the nitrides, against 79 K for guessing their median. In 11 temperatures of decomposition, many only bounds and none on Cu or Ni, it was off by 264 K (51%; +264 K), or 135 K (26%; +84 K) with graphite, against 66 K. Those figures count as 650 °C the 2 that didn't grow below that, and the 7 that didn't decompose (1 with graphite)."], "members": [{"member": "Mo(110)", "note": "With shared crowding, 723 K. MoCl3 leaves as fast as its vapour pressure in the model allows at 350 to 400 °C in r²SCAN+rVV10; 375 °C in optB88-vdW. That rate is an upper bound, and the pressure can be several powers of ten off, so any etching, onset or end of growth there is unsure. Up to 400 °C the film is etched as MoCl3 in only some functionals (400 °C in RPBE), so that may be their error. At 400 °C that gas's vapour pressure is about 1e-3 Pa in rev-vdW-DF2, 1e-4 Pa in r²SCAN+rVV10, 1e-4 Pa in optB88-vdW and 1e8 Pa in RPBE.", "rev-vdW-DF2": 648.0, "r²SCAN+rVV10": 698.0, "optB88-vdW": 648.0, "RPBE": 623.0}, {"member": "Mo(111)", "note": "With shared crowding, 523 K. At 300 °C rev-vdW-DF2 favours solid MoCl2 after MoCl4, by 0.19 eV an atom. The model keeps such atoms on top, for another dose to remove, so a real film may be less pure, or that solid. Up to 400 °C the film is etched as MoCl3 in only some functionals (375 to 400 °C in RPBE), so that may be their error. At 375 °C that gas's vapour pressure is about 1e-4 Pa in rev-vdW-DF2, 1e-5 Pa in r²SCAN+rVV10, 1e-5 Pa in optB88-vdW and 1e8 Pa in RPBE.", "rev-vdW-DF2": 473.0, "r²SCAN+rVV10": 448.0, "optB88-vdW": 523.0, "RPBE": 398.0}, {"member": "Mo(321)", "note": "None up to 923 K in r²SCAN+rVV10, optB88-vdW and RPBE. With shared crowding, none. At 450 °C rev-vdW-DF2 favours solid MoCl2 after MoCl4, by 0.03 eV an atom. The model keeps such atoms on top, for another dose to remove, so a real film may be less pure, or that solid. Its outcome depends on steps whose tops weren't found. In the model all sites are alike, and each fragment and top has the best place that was found, so on this face every site can act as the step's edge, and the terraces have no paths of their own. Up to 400 °C the film is etched as MoCl3 in only some functionals (325 to 400 °C in RPBE), so that may be their error. At 325 °C that gas's vapour pressure is about 1e-6 Pa in rev-vdW-DF2, 1e-6 Pa in r²SCAN+rVV10, 1e-7 Pa in optB88-vdW and 1e7 Pa in RPBE.", "rev-vdW-DF2": 723.0}], "agreement": {"margin": 25.0, "all methods but RPBE": {"on_each_member's_sign": {"agree": 2, "disagree": 0}, "on_each_pair's_order": {"agree": 1, "disagree": 0}}, "all methods": {"on_each_member's_sign": {"agree": 2, "disagree": 0}, "on_each_pair's_order": {"agree": 1, "disagree": 0}}, "r²SCAN+rVV10 against rev-vdW-DF2": {"on_each_member's_sign": {"agree": 2, "disagree": 0}, "on_each_pair's_order": {"agree": 1, "disagree": 0}, "mean_difference": 12.5, "mean_absolute_difference_as_percent_of_the_mean_size": 6.7, "mean_absolute_difference_in_changes_between_members_as_percent_of_their_mean_size": 42.9}, "optB88-vdW against rev-vdW-DF2": {"on_each_member's_sign": {"agree": 2, "disagree": 0}, "on_each_pair's_order": {"agree": 1, "disagree": 0}, "mean_difference": 25.0, "mean_absolute_difference_as_percent_of_the_mean_size": 4.5, "mean_absolute_difference_in_changes_between_members_as_percent_of_their_mean_size": 28.6}, "RPBE against rev-vdW-DF2": {"on_each_member's_sign": {"agree": 2, "disagree": 0}, "on_each_pair's_order": {"agree": 1, "disagree": 0}, "mean_difference": -50.0, "mean_absolute_difference_as_percent_of_the_mean_size": 8.9, "mean_absolute_difference_in_changes_between_members_as_percent_of_their_mean_size": 28.6}}}, {"quantity": "the width of the film's window of self-limited growth up to 400 °C, in K (25 for each temperature in it)", "methods_and_checks": ["Our own mean-field simulations of thermal ALD on one face of the film, every 25 °C from 50 to 650 °C, with rate constants from plane-wave DFT: rev-vdW-DF2's structures and vibrations, and each functional's single points. Doses are 10 Pa of the precursor for 2 s and 100 Pa of each co-reactant for 10 s. optB88-vdW is close kin to rev-vdW-DF2, and RPBE has no dispersion, which can give a molecule a false barrier to landing. The model has only the film's own surface and buries free carbon only where a quantity says so, so it can miss the decomposition that ends a real window. It assumes that by-products never return, so that an uphill cycle can run, that a dose of Si or B limits itself, and that just one layer of a compound film can react in a cycle, and mixes freely. It also assumes that H and a co-reactant's own species don't crowd the precursor's, though in DFT's layers they do. Many windows rest on that, so a note gives rev-vdW-DF2's value with shared crowding where it differs. Each cycle has its own list of steps, whose choice can change a carbon-bearing precursor's growth hundreds of times, and decide whether there is any. A full layer can jam, since a step's products need their whole size in it, which can give a false lack of growth. Growth can be very sensitive to those sizes: making one residue 7% smaller cut one cycle's a hundredfold, and giving fragments that differ only in H their own sizes, in place of one, moved some onsets by over 200 K, in several functionals alike. Growth counts as the film's where it's near its composition, the precursor doesn't go on depositing with its residues, and no one foreign solid stays favoured, with over one atom a nm² of its foreign elements on the face, through all the doses (in unlimited growth, the precursor's) of the last cycle, or of most of the last ones where they swing. One usually is after some dose, so a real film may be impure. Growth doesn't count as self-limited where a longer dose of the precursor, or of a co-reactant with Al or Zn, was found to raise the deposit steeply, to several layers. All four functionals put every checked deposition from a halide, a carbonyl or RuO4 too far uphill, by about half of its enthalpy's mean size, so a lack of growth, or etching, may be false even where they agree. This model missed our pass mark against published processes (70% of each outcome right, and temperatures within 50 K, better than guessing their median and 75% in order). So did an earlier version, whose cases guided its changes. It ran at its own doses, on flat faces, and is fitted to no case, but wasn't built blind to any. Growth counted, self-limited or not, at any temperature that the paper tried, unless one foreign solid stayed favoured. The figures are rev-vdW-DF2's. Its new cases are too few for a pass. Of 6 processes that grew the metal, it grew it in 3, but all of those are just old cases with one more dose. In 6 that grew an oxide or a nitride, it grew no metal, but nothing else either. For 7 precursors, its temperatures of decomposition were a mean 219 K from the published ones (42% of the absolute temperature; +162 K with its sign), or 120 K (23%; +40 K) if their carbon can become graphite, against 85 K for guessing their median. Many of the published ones are only upper bounds, and one is disputed. On the old cases, which are no test of the changes, it grew the metal in 19 of the 24 that did (RPBE in 4, and rev-vdW-DF2 in 2 if every adsorbate crowds every other), and wrongly in 3 of the 11 that didn't. It was off by 78 K (16%; +58 K) in 18 lowest reported temperatures of growth, against 47 K for guessing, and by 267 K (50%; +255 K) in 8 of decomposition, or 126 K (24%; +37 K) with graphite, against 86 K. Temperatures outside 50 to 650 °C count as those ends, and without graphite 9 of the 15 precursors didn't decompose below 650 °C. Most of the processes that grew the metal burn the ligands of Ru, Rh or Ir, and none confirms the model's growth from a chloride, or of a silicide or an aluminide. The model also missed our pass mark on published processes for Co, Cu, Ni, Pt, W and four nitrides, with no silicide or aluminide among them. They were listed beforehand, but the model was then changed after runs on closely related cycles, and a few weren't calculated. In rev-vdW-DF2 it grew the metal in 13 of 15 that did (7 if every adsorbate crowds every other, and 4 in RPBE), though two of those were only a Cu precursor's own decomposition. The count stayed at 13 until more of nitrogen's steps were added, which made it 14, but that came after these results had been seen, so the gain is no test. It grew the metal in just 2 of 12 more that had been set aside as poorer tests. It grew a conducting nitride in 2 of 10 that did, and only from 450 °C. Of 28 that gave an oxide, another nitride or nothing, it wrongly grew the conductor in 11 (4 with that crowding), and nothing in 14. With O₂ or O₃ as the only co-reactant, all 12 processes of Co, Cu, Ni and W really gave oxides, but it gave the metal in 7. It was off by a mean 122 K (23% of the absolute temperature; +89 K with its sign) in 11 lowest reported temperatures of growth, most of all on the nitrides, against 79 K for guessing their median. In 11 temperatures of decomposition, many only bounds and none on Cu or Ni, it was off by 264 K (51%; +264 K), or 135 K (26%; +84 K) with graphite, against 66 K. Those figures count as 650 °C the 2 that didn't grow below that, and the 7 that didn't decompose (1 with graphite)."], "members": [{"member": "Mo(110)", "note": "With shared crowding, 0 K. MoCl3 leaves as fast as its vapour pressure in the model allows at 350 to 400 °C in r²SCAN+rVV10; 375 °C in optB88-vdW. That rate is an upper bound, and the pressure can be several powers of ten off, so any etching, onset or end of growth there is unsure. Up to 400 °C the film is etched as MoCl3 in only some functionals (400 °C in RPBE), so that may be their error. At 400 °C that gas's vapour pressure is about 1e-3 Pa in rev-vdW-DF2, 1e-4 Pa in r²SCAN+rVV10, 1e-4 Pa in optB88-vdW and 1e8 Pa in RPBE.", "rev-vdW-DF2": 50.0, "r²SCAN+rVV10": 0.0, "optB88-vdW": 50.0, "RPBE": 25.0}, {"member": "Mo(111)", "note": "With shared crowding, 175 K. At 300 °C rev-vdW-DF2 favours solid MoCl2 after MoCl4, by 0.19 eV an atom. The model keeps such atoms on top, for another dose to remove, so a real film may be less pure, or that solid. Up to 400 °C the film is etched as MoCl3 in only some functionals (375 to 400 °C in RPBE), so that may be their error. At 375 °C that gas's vapour pressure is about 1e-4 Pa in rev-vdW-DF2, 1e-5 Pa in r²SCAN+rVV10, 1e-5 Pa in optB88-vdW and 1e8 Pa in RPBE.", "rev-vdW-DF2": 225.0, "r²SCAN+rVV10": 250.0, "optB88-vdW": 175.0, "RPBE": 250.0}, {"member": "Mo(321)", "note": "Its outcome depends on steps whose tops weren't found. In the model all sites are alike, and each fragment and top has the best place that was found, so on this face every site can act as the step's edge, and the terraces have no paths of their own. Up to 400 °C the film is etched as MoCl3 in only some functionals (325 to 400 °C in RPBE), so that may be their error. At 325 °C that gas's vapour pressure is about 1e-6 Pa in rev-vdW-DF2, 1e-6 Pa in r²SCAN+rVV10, 1e-7 Pa in optB88-vdW and 1e7 Pa in RPBE.", "rev-vdW-DF2": 0.0, "r²SCAN+rVV10": 0.0, "optB88-vdW": 0.0, "RPBE": 0.0}], "agreement": {"margin": 25.0, "all methods but RPBE": {"on_each_member's_sign": {"agree": 1, "disagree": 0, "too_close_to_tell": 2}, "on_each_pair's_order": {"agree": 2, "disagree": 0, "too_close_to_tell": 1}}, "all methods": {"on_each_member's_sign": {"agree": 1, "disagree": 0, "too_close_to_tell": 2}, "on_each_pair's_order": {"agree": 2, "disagree": 0, "too_close_to_tell": 1}}, "r²SCAN+rVV10 against rev-vdW-DF2": {"on_each_member's_sign": {"agree": 1, "disagree": 0, "too_close_to_tell": 2}, "on_each_pair's_order": {"agree": 2, "disagree": 0, "too_close_to_tell": 1}, "mean_difference": -8.33, "mean_absolute_difference_as_percent_of_the_mean_size": 27.3, "mean_absolute_difference_in_changes_between_members_as_percent_of_their_mean_size": 33.3}, "optB88-vdW against rev-vdW-DF2": {"on_each_member's_sign": {"agree": 2, "disagree": 0, "too_close_to_tell": 1}, "on_each_pair's_order": {"agree": 3, "disagree": 0}, "mean_difference": -16.7, "mean_absolute_difference_as_percent_of_the_mean_size": 18.2, "mean_absolute_difference_in_changes_between_members_as_percent_of_their_mean_size": 22.2}, "RPBE against rev-vdW-DF2": {"on_each_member's_sign": {"agree": 1, "disagree": 0, "too_close_to_tell": 2}, "on_each_pair's_order": {"agree": 2, "disagree": 0, "too_close_to_tell": 1}, "mean_difference": 0.0, "mean_absolute_difference_as_percent_of_the_mean_size": 18.2, "mean_absolute_difference_in_changes_between_members_as_percent_of_their_mean_size": 22.2}}}]}